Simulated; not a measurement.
{"material": "amorphous Si₈₁Y₁₉ oxide", "family": "silicate, aluminate and oxynitride glasses", "design": {"Al": 0, "Mg": 0, "Sr": 0, "La": 0, "Y": 19, "Sc": 0, "Ta": 0, "Ti": 0, "nitrogen": 0}, "nominal_atomic_percent": {"Si": 27.88, "Y": 6.54, "O": 65.58}, "method": "One small cell of this glass, which a learned potential quenched from the melt. r²SCAN in the DFT code relaxed the atoms without spin, in a cell whose volume the potential had set, and HSE06 was run on the result. A gap lies between a cell's highest filled and lowest empty levels at Γ, so tail and defect states count. The formation energy is from the elements' crystals and O₂ and N₂ molecules, with no correction. The quench is many orders of magnitude faster than any real melt's, and the glass has no hydrogen or pores, so a deposited film may be denser or lighter. This composition may crystallise or unmix when it is really melted.", "check_against_measurements": "None of these values has been checked against measurements.", "atoms_in_the_cell": {"O": 53, "Si": 22, "Y": 6}, "shows_crystalline_order": false, "formation_energy_ev_per_atom": -3.073, "r2scan_gap_ev": 4.668, "hse06_gap_ev": 5.678, "relaxation": {"converged": true, "steps": 9, "energy_change_ev": -0.181, "largest_force_left_ev_per_angstrom": 0.044}, "structure_from_the_learned_potential": {"cubic_cell_side_angstrom": 10.62, "positions_angstrom": {"O": [[0.099, 2.786, 9.242], [3.272, 5.698, 1.438], [1.996, 6.053, 6.178], [3.913, 7.475, 6.643], [7.253, 0.127, 2.565], [9.064, 0.498, 8.818], [7.547, 2.718, 1.578], [5.854, 4.685, 3.369], [7.725, 8.019, 10.004], [4.607, 4.727, 5.886], [1.134, 2.216, 3.184], [10.11, 7.884, 9.284], [9.151, 1.5, 3.477], [3.134, 8.989, 1.185], [7.996, 4.745, 10.19], [3.331, 6.121, 3.979], [2.397, 3.174, 8.239], [5.505, 7.456, 8.823], [9.076, 0.941, 0.826], [8.948, 4.177, 7.358], [5.534, 9.232, 0.17], [3.9, 5.315, 9.396], [4.748, 3.169, 0.27], [6.202, 8.5, 6.5], [4.823, 2.532, 4.449], [7.481, 8.745, 4.367], [3.189, 0.436, 4.985], [4.631, 1.293, 9.305], [8.37, 7.081, 6.584], [8.37, 1.714, 6.588], [10.567, 3.193, 4.983], [1.668, 8.054, 7.901], [0.274, 5.76, 8.324], [1.859, 6.853, 10.195], [5.228, 9.217, 2.826], [1.889, 8.769, 5.438], [1.736, 4.292, 10.605], [8.568, 9.723, 6.539], [4.715, 1.487, 6.813], [5.837, 0.146, 4.838], [6.774, 3.062, 8.229], [0.534, 0.484, 5.095], [4.413, 0.662, 1.309], [2.369, 3.843, 5.088], [2.43, 1.797, 10.544], [1.709, 9.948, 3.11], [4.323, 9.684, 7.898], [6.94, 3.691, 5.617], [1.193, 4.945, 3.027], [1.509, 7.429, 2.488], [0.443, 9.289, 0.893], [5.889, 6.635, 0.744], [6.679, 0.19, 8.037]], "Si": [[7.743, 3.199, 6.92], [2.779, 5.543, 10.5], [1.855, 10.2, 4.671], [4.618, 1.131, 5.195], [4.573, 9.652, 1.398], [5.02, 8.247, 7.522], [8.222, 1.361, 2.13], [1.647, 8.929, 1.848], [0.858, 7.142, 8.966], [6.161, 7.789, 10.319], [2.322, 7.662, 6.509], [2.338, 6.09, 2.686], [5.622, 3.937, 4.73], [3.168, 5.266, 5.321], [5.11, 0.45, 8.031], [1.64, 2.953, 9.7], [7.731, 8.415, 5.989], [1.224, 3.644, 3.948], [8.207, 0.349, 7.481], [6.486, 9.833, 3.664], [4.051, 1.733, 0.177], [10.544, 1.673, 4.201]], "Y": [[8.616, 2.673, 9.962], [6.214, 4.584, 1.226], [9.31, 9.578, 10.406], [4.632, 3.615, 8.388], [8.63, 6.252, 8.65], [0.515, 3.974, 7.177]]}}, "structure_relaxed_by_dft": {"cubic_cell_side_angstrom": 10.62, "positions_angstrom": {"O": [[0.105, 2.771, 9.295], [3.275, 5.742, 1.392], [2.01, 6.087, 6.104], [3.886, 7.499, 6.701], [7.22, 0.106, 2.603], [9.078, 0.486, 8.791], [7.525, 2.693, 1.588], [5.933, 4.708, 3.41], [7.734, 8.014, 9.96], [4.594, 4.763, 5.873], [1.115, 2.275, 3.099], [10.107, 7.777, 9.346], [9.154, 1.49, 3.439], [3.175, 9.008, 1.121], [7.952, 4.718, 10.23], [3.364, 6.111, 3.916], [2.387, 3.154, 8.269], [5.476, 7.488, 8.869], [9.003, 0.862, 0.817], [8.939, 4.073, 7.462], [5.618, 9.266, 0.216], [3.933, 5.313, 9.379], [4.756, 3.197, 0.25], [6.166, 8.541, 6.541], [4.867, 2.557, 4.473], [7.436, 8.704, 4.387], [3.189, 0.509, 4.967], [4.61, 1.308, 9.319], [8.283, 7.031, 6.603], [8.295, 1.666, 6.569], [10.575, 3.197, 4.944], [1.528, 8.049, 7.806], [0.296, 5.695, 8.293], [1.91, 6.864, 10.107], [5.186, 9.221, 2.86], [1.937, 8.806, 5.383], [1.758, 4.305, 10.585], [8.54, 9.664, 6.56], [4.727, 1.488, 6.834], [5.833, 0.144, 4.865], [6.771, 3.0, 8.293], [0.553, 0.504, 5.026], [4.457, 0.686, 1.333], [2.369, 3.86, 5.033], [2.437, 1.803, 10.603], [1.787, 10.007, 3.054], [4.288, 9.7, 7.95], [6.934, 3.731, 5.707], [1.2, 4.977, 2.986], [1.542, 7.485, 2.486], [0.493, 9.327, 0.868], [5.919, 6.652, 0.752], [6.667, 0.151, 8.073]], "Si": [[7.713, 3.139, 6.979], [2.796, 5.552, 10.462], [1.889, 10.233, 4.62], [4.638, 1.156, 5.22], [4.608, 9.673, 1.405], [4.997, 8.278, 7.567], [8.182, 1.323, 2.12], [1.696, 8.966, 1.802], [0.848, 7.093, 8.923], [6.18, 7.807, 10.333], [2.307, 7.687, 6.477], [2.348, 6.127, 2.646], [5.655, 3.97, 4.757], [3.171, 5.279, 5.269], [5.108, 0.451, 8.056], [1.648, 2.938, 9.735], [7.682, 8.374, 6.007], [1.215, 3.677, 3.906], [8.187, 0.309, 7.479], [6.458, 9.809, 3.698], [4.059, 1.748, 0.2], [10.555, 1.692, 4.122]], "Y": [[8.582, 2.66, 10.003], [6.286, 4.611, 1.246], [9.333, 9.55, 10.366], [4.619, 3.592, 8.426], [8.612, 6.232, 8.682], [0.475, 3.876, 7.236]]}}, "run_times": ["a learned potential's quench at 7 K/ps in LAMMPS, 4 melts to a run, 4 runs (398 to 401 atoms): 3,592 to 3,693 s each on 4 vCPUs (AMD EPYC).", "a learned potential's quench of 6 small cells in LAMMPS (81 atoms): 199 s on 4 vCPUs (AMD EPYC).", "r²SCAN relaxation, 6 runs (79 to 81 atoms): 30 to 96 s each on 16 vCPUs (AMD EPYC, Intel Xeon).", "r²SCAN single point, 6 runs (79 to 81 atoms): 4 to 13 s each on 16 vCPUs (AMD EPYC, Intel Xeon).", "HSE06 single point, 6 runs (79 to 81 atoms): 9 to 28 s each on 16 vCPUs (AMD EPYC, Intel Xeon)."]}